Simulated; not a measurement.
{"formula": "Ti10Sn7", "space_group": "P-31m", "property": "magnetic ground state among collinear orders", "method": {"name": "r²SCAN", "program": "dft", "known_error": "On metals with no moment on V to Ni or in an f shell in our tests, it told rightly whether a magnet has a net moment or is an antiferromagnet in 4 of 7, gave moments to 7 of 18 that have no magnetic order, and made weak magnets' moments several times too large. Its competing phases and elements may have used any of our builds. Put on one zero, their energies agreed within 0.13 meV per atom in nine of ten, but about one magnetic run in fifty ended in another state."}, "notes": ["The moments are spins alone, and a site's is that within a sphere whose radius is about 0.4 of its atom's shortest bond.", "A label such as Ti1 counts that element's sites, in the structure's order.", "The values with spin–orbit coupling rest on a further run, with no atom moved and the spins started along c. All the others leave it out."], "caution": "Some of these results are doubtful; see the notes after them.", "structure": {"cell": {"a": 8.2, "c": 5.589}, "sites": [["Ti", "2c", "1/3", "2/3", 0], ["Ti", "2d", "1/3", "2/3", 0.5], ["Ti", "6k", 0.2714, 0, 0.2684], ["Sn", "1a", 0, 0, 0], ["Sn", "6k", 0.3856, 0, 0.7562]], "relaxed_in": "r²SCAN", "starting_structure": "a guess, made by putting other elements into another crystal's structure, and relaxing or resizing it with learned potentials"}, "values": {"magnetic_order": "antiferromagnetic", "kind_of_order_is_decided_in_this_method": false, "net_moment_μB_per_formula_unit": 0.0, "site_moments_μB": {"Ti1": [0.36, -0.36], "Ti2": [0.4, -0.4], "Ti3": [0.23, -0.23, 0.06, -0.06]}, "with_spin_orbit": {"sizes_of_spin_moments_μB": {"Ti": {"from": 0.06, "to": 0.39}}}, "without_it_on_the_same_k_points": {"sizes_of_spin_moments_μB": {"Ti": {"from": 0.06, "to": 0.39}}}, "list_of_orders": [{"order": "the ground state's order (spins opposed in half of the Ti1–Ti2 pairs at 2.80 Å, none of the Ti2–Ti3 pairs at 3.28 Å, all of the Ti1–Ti3 pairs at 3.38 Å, none of the Ti1–Ti1 pairs at 4.73 Å and all of the Ti2–Ti2 pairs at 5.61 Å)", "energy_meV_per_magnetic_atom": -2.0}, {"order": "spins opposed in half of the Ti1–Ti2 pairs at 2.80 Å, half of the Ti2–Ti3 pairs at 3.28 Å, all of the Ti1–Ti3 pairs at 3.38 Å, 1/3 of the Ti1–Ti1 pairs at 4.73 Å and all of the Ti2–Ti2 pairs at 5.61 Å", "energy_meV_per_magnetic_atom": -1.6}, {"order": "spins opposed in all of the Ti2–Ti2 pairs at 5.61 Å (0.5 μB on only 1/5 of the Ti)", "energy_meV_per_magnetic_atom": -1.4}, {"order": "parallel spins (0.5 μB on only 2/5 of the Ti)", "energy_meV_per_magnetic_atom": 0}]}, "ground_state": {"method": "r²SCAN", "program": "dft", "energy_above_hull_meV_per_atom": 1}, "notes_on_the_results": {"notes": ["By their coarse meshes of k-points, the list's energies can be several meV off.", "The magnetic order is undecided, since the lowest states are too close to rank with confidence. One of them has a net moment of 1.8 μB per formula unit, and the values are for another. Spins are opposed in half of the Ti1–Ti2 pairs at 2.79 Å and in none of the Ti2–Ti3 pairs at 3.29 Å. The spins form (001) layers 1.3 to 2.8 Å apart, three up and three down. DFT often gives a metal weak moments that the real one lacks, so this one's may not be real.", "This is the lowest state found from 19 collinear starts. The list's distances and energies, per magnetic atom, are from rougher runs with fewer k-points, on the structure relaxed from parallel spins. With the two compared states relaxed and with the full k-points, this state lies 3.9 meV per magnetic atom below parallel spins. The list leaves out further states, from −1.2 up. The atoms that count as magnetic here are 7/10 of the Ti.", "In its magnetic order, a distortion shifts atoms by up to 0.02 Å, which is averaged out in the structure that is given."]}}